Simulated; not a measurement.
{"material": "Cmcm MgTi₂O₅(110) on P6₃mc AlN(11-20)", "family": "junctions of semiconductors and insulators", "design": {"substrate": "AlN", "film": "MgTi2O5", "fit": 1}, "method": "One abrupt interface between two stoichiometric slabs in vacuum, at 0 K, with the film strained to the substrate. Indices are on the axes of each space group's standard setting. Each crystal was relaxed beforehand in r²SCAN+rVV10 in VASP. The learned potential PET-MAD ranked its faces and endings, and with D3 chose the arrangement, and but for magnetic metals and some other magnets set the film's thinning and inner displacements and each slab's far face, which DFT holds as they are. r²SCAN+rVV10 in our DFT code (PAW, 480 eV, dipole correction) relaxed up to 6 Å on each side of the interface, and the same atoms of each slab alone, for up to three pairs of endings. The values are those of the pair with the highest work of separation less the cost of its two cuts, which is the potential's less what the bare slabs gain in DFT. Band edges are those of the unstrained bulk crystals in HSE06, plus any spin–orbit shift from r²SCAN in VASP, lined up by the atoms' potentials in each slab's middle, and followed to the interface along any field there.", "check_against_measurements": {"summary": "The valence offsets were compared with published measurements on 103 pairs, whatever face was measured, and the conduction offsets on 40, many of them derived from measured gaps. They were 0.91 and 0.93 eV off (root mean square). Half of the valence offsets were within 0.38 eV, but 19 missed by over 1 eV, and the worst by 3.9 eV. Sorted afterwards, those with a face that is said to be made neutral by a partly filled plane, or with a warning of a field, did no better than predicting no change, and those with a gap of over 6 eV were about 1.2 eV off. The work and the dipole are unchecked. About a fifth of the library was added after this comparison: most of its magnets, ordered alloys and semimetals, every crystal of over 24 atoms, and those with Pr, Nd or a noble gas.", "properties": {"valence offset": {"bar": "missed, with a mean error in a change of 0.92 eV, against a bar of 0.35 and 1.76 for predicting no change", "least_change_taken_as_resolved": "0.95 eV"}, "conduction offset": {"bar": "missed, with a mean error in a change of 0.70 eV, against a bar of 0.35 and 1.42 for predicting no change", "least_change_taken_as_resolved": "0.95 eV"}}}, "known_limit": "Our DFT code often warns that a k-mesh, which is shifted off Γ, lacks the crystal's symmetry. For 107 bulk crystals with that warning, the HSE06 gaps were within 0.1 eV of VASP's. Its effect on the slabs is untested.", "warnings": ["Nothing tests how far the two crystals would react in time, or whether this interface could be grown. Other faces, endings or oxygen contents can give very different values."], "substrate": {"formula": "AlN", "space_group": "P6_3mc", "lattice_lengths_A": [3.102, 3.102, 4.972], "face": "(11-20)", "cells_in_the_ending": 1, "outer_planes_before_relaxing": "Al₂N₂, Al₂N₂ at 1.6 Å", "on_the_relaxed_bare_face": "each element's outermost atom lies at a depth of 0.0 Å for N and 0.2 Å for Al", "hse06_gap_eV": 5.64, "r2scan_rvv10_gap_without_spin_orbit_coupling_eV": 4.88, "spin_orbit_coupling_included": false, "bare_ionisation_energy_eV": 6.84, "bare_electron_affinity_eV": 1.2}, "film": {"formula": "MgTi2O5", "space_group": "Cmcm", "lattice_lengths_A": [3.732, 9.705, 9.969], "face": "(110)", "cells_in_the_ending": 1, "outer_planes_before_relaxing": "O₂, MgTi₂O at 0.5 Å, O₂ at 0.9 Å, O₂ at 1.3 Å", "on_the_relaxed_bare_face": "each element's outermost atom lies at a depth of 0.0 Å for O, 0.4 Å for Mg and 0.7 Å for Ti", "note": "The lattice lengths are the unstrained crystal's, and the bare levels the strained film's.", "hse06_gap_eV": 4.45, "r2scan_rvv10_gap_without_spin_orbit_coupling_eV": 3.23, "spin_orbit_coupling_included": false, "bare_ionisation_energy_eV": 7.84, "bare_electron_affinity_eV": 3.39}, "fit": "1 cell of MgTi₂O₅(110) on 2 of AlN(11-20), with [1-10] along [1-100], in 53.4 Å² and 192 atoms; the film is strained by +3.3% and −0.2% in the plane and −1.5% along its normal", "values": {"valence_offset_eV": -1.67, "conduction_offset_eV": -2.86, "work_of_separation_J_per_m2": 2.16, "shortest_distance_across_A": 1.81, "interface_dipole_eV": -0.68, "alignment": "staggered (type II), with the lower conduction edge in MgTi₂O₅ and the higher valence edge in AlN"}, "standard_errors": {}, "definitions": {"valence_offset_eV": "The film's valence edge less the substrate's.", "conduction_offset_eV": "The film's conduction edge less the substrate's.", "work_of_separation_J_per_m2": "The energy to part the interface into two relaxed slabs, with the film still strained.", "shortest_distance_across_A": "The shortest distance between an atom of the substrate and one of the film.", "interface_dipole_eV": "How far joining raises the film's levels against the substrate's, from where a common vacuum level puts them."}, "search": ["the learned potential PET-MAD, with D3's dispersion, relaxed 32 placings, and has a work of separation of 2.24 J/m² for this one", "AlN ends, before relaxing and in one cell of its face, in Al₂N₂, Al₂N₂ at 1.6 Å", "MgTi₂O₅ ends, before relaxing and in one cell of its face, in O₂, MgTi₂O at 0.5 Å, O₂ at 0.9 Å, O₂ at 1.3 Å"], "other_endings": [], "bonding": "shortest distance across 1.81 Å (O–Al, the film's atom first); contacts within 1.17 times their covalent radii and 0.7 Å of both atoms' shortest: O–Al 7.5 per nm² at 1.81–1.84 Å, Ti–N 3.7 per nm² at 1.95–2.09 Å, Mg–N 1.9 per nm² at 2.15 Å", "structure": {"cell_A": [[0.0, 5.372, 0.0], [-9.944, 0.0, 0.0], [0.0, 0.0, 51.2]], "symbols": "Al Al N N Al Al N N Al Al N N Al Al N N Al Al N N Al Al N N Al Al N N Al Al N N Al Al N N Al Al N N Al Al N N Al Al N N Al Al N N Al Al N N Al Al N N Al Al N N Al Al N N Al Al N N Al Al N N Al Al N N Al Al N N Al Al N N Al Al N N Al Al N N O O O Mg Ti Ti O O O O Ti Ti Mg O O O O O O Mg Ti Ti O O O O Ti Ti Mg O O O O O O Mg Ti Ti O O O O Ti Ti Mg O O O O O O Mg Ti Ti O O O O Ti Ti Mg O O O O O O Mg Ti Ti O O O O Ti Ti Mg O O O O O O Mg Ti Ti O O O O Ti Ti Mg O O O", "substrate_atoms": 96, "positions_from_the_learned_potential_A": [[-0.1, 0.73, 6.91], [-2.59, 4.64, 6.91], [-1.86, 0.9, 6.74], [-4.35, 4.48, 6.74], [-9.94, 3.57, 8.22], [-2.48, 1.8, 8.22], [-1.89, 3.58, 8.26], [-4.38, 1.79, 8.26], [-0.01, 0.89, 9.84], [-2.49, 4.48, 9.83], [-1.91, 0.91, 9.82], [-4.39, 4.47, 9.82], [-0.01, 3.58, 11.37], [-2.49, 1.79, 11.37], [-1.9, 3.58, 11.37], [-4.39, 1.79, 11.37], [-0.01, 0.9, 12.92], [-2.49, 4.48, 12.92], [-1.91, 0.9, 12.92], [-4.39, 4.48, 12.92], [-0.01, 3.58, 14.47], [-2.49, 1.79, 14.47], [-1.91, 3.58, 14.47], [-4.39, 1.79, 14.47], [-0.01, 0.9, 16.02], [-2.49, 4.48, 16.02], [-1.91, 0.9, 16.02], [-4.39, 4.48, 16.02], [-0.01, 3.58, 17.57], [-2.49, 1.79, 17.57], [-1.91, 3.58, 17.57], [-4.39, 1.79, 17.57], [-0.01, 0.9, 19.11], [-2.5, 4.48, 19.14], [-1.91, 0.9, 19.12], [-4.39, 4.47, 19.14], [-0.03, 3.59, 20.64], [-2.5, 1.79, 20.68], [-1.93, 3.6, 20.71], [-4.39, 1.77, 20.67], [-0.01, 0.93, 22.23], [-2.46, 4.5, 22.31], [-1.9, 0.92, 22.22], [-4.39, 4.44, 22.34], [-9.78, 3.57, 23.66], [-2.44, 1.91, 23.72], [-1.74, 3.68, 23.87], [-4.32, 1.78, 23.72], [-5.07, 0.73, 6.91], [-7.56, 4.64, 6.91], [-6.84, 0.9, 6.74], [-9.32, 4.48, 6.74], [-4.97, 3.57, 8.22], [-7.46, 1.8, 8.22], [-6.87, 3.58, 8.26], [-9.35, 1.79, 8.26], [-4.98, 0.89, 9.84], [-7.47, 4.48, 9.83], [-6.88, 0.91, 9.82], [-9.37, 4.47, 9.82], [-4.98, 3.58, 11.37], [-7.47, 1.79, 11.37], [-6.88, 3.58, 11.37], [-9.36, 1.79, 11.37], [-4.98, 0.9, 12.92], [-7.47, 4.48, 12.92], [-6.88, 0.9, 12.92], [-9.36, 4.48, 12.92], [-4.98, 3.58, 14.47], [-7.47, 1.79, 14.47], [-6.88, 3.58, 14.47], [-9.36, 1.79, 14.47], [-4.98, 0.9, 16.02], [-7.47, 4.48, 16.02], [-6.88, 0.9, 16.02], [-9.36, 4.48, 16.02], [-4.98, 3.58, 17.57], [-7.47, 1.79, 17.57], [-6.88, 3.58, 17.57], [-9.36, 1.79, 17.57], [-4.98, 0.89, 19.12], [-7.46, 4.48, 19.11], [-6.87, 0.89, 19.1], [-9.36, 4.48, 19.1], [-4.95, 3.57, 20.7], [-7.47, 1.8, 20.64], [-6.85, 3.58, 20.64], [-9.36, 1.81, 20.63], [-4.96, 0.88, 22.24], [-7.49, 4.5, 22.12], [-6.85, 0.88, 22.17], [-9.35, 4.53, 22.12], [-5.13, 3.41, 23.78], [-7.56, 1.74, 23.67], [-7.04, 3.55, 23.67], [-9.35, 1.82, 23.69], [-7.31, 2.06, 44.46], [-1.26, 2.06, 44.45], [-4.28, 2.96, 44.27], [-9.26, 2.99, 44.04], [-2.48, 3.44, 43.78], [-6.09, 3.45, 43.79], [-7.89, 4.45, 43.81], [-0.69, 4.45, 43.83], [-5.67, 5.23, 43.3], [-2.9, 5.23, 43.28], [-1.16, 0.69, 43.13], [-7.41, 0.69, 43.13], [-4.28, 1.18, 42.78], [-9.25, 1.44, 42.74], [-6.04, 2.42, 42.31], [-2.53, 2.41, 42.3], [-7.35, 0.48, 41.12], [-1.21, 0.47, 41.12], [-4.29, 1.33, 40.72], [-9.25, 1.52, 40.71], [-2.46, 2.14, 40.39], [-6.1, 2.13, 40.4], [-7.9, 2.95, 40.19], [-0.67, 2.95, 40.19], [-5.64, 3.8, 39.8], [-2.92, 3.79, 39.79], [-1.12, 4.61, 39.58], [-7.42, 4.6, 39.58], [-4.28, 5.21, 39.37], [-9.25, 0.03, 39.29], [-6.17, 0.94, 38.94], [-2.42, 0.92, 38.95], [-7.38, 4.43, 37.68], [-1.19, 4.45, 37.67], [-4.3, 5.34, 37.33], [-9.28, 0.16, 37.24], [-2.49, 0.77, 37.03], [-6.13, 0.77, 37.04], [-7.91, 1.55, 36.74], [-0.68, 1.58, 36.78], [-5.64, 2.44, 36.45], [-2.93, 2.41, 36.41], [-1.12, 3.22, 36.15], [-7.42, 3.21, 36.15], [-4.28, 3.82, 35.94], [-9.25, 4.02, 35.86], [-6.17, 4.93, 35.51], [-2.42, 4.91, 35.52], [-7.38, 3.05, 34.25], [-1.19, 3.07, 34.24], [-4.3, 3.95, 33.9], [-9.28, 4.15, 33.81], [-2.49, 4.75, 33.6], [-6.13, 4.76, 33.61], [-7.91, 0.16, 33.31], [-0.68, 0.2, 33.35], [-5.64, 1.05, 33.02], [-2.93, 1.02, 32.98], [-1.12, 1.84, 32.72], [-7.42, 1.83, 32.72], [-4.28, 2.44, 32.51], [-9.25, 2.63, 32.43], [-6.17, 3.54, 32.08], [-2.42, 3.53, 32.09], [-7.38, 1.66, 30.82], [-1.19, 1.68, 30.81], [-4.3, 2.57, 30.47], [-9.28, 2.77, 30.38], [-2.46, 3.36, 30.2], [-6.1, 3.37, 30.19], [-7.92, 4.17, 29.91], [-0.68, 4.16, 29.86], [-5.66, 5.01, 29.55], [-2.92, 5.0, 29.54], [-1.12, 0.44, 29.24], [-7.48, 0.45, 29.33], [-4.29, 1.04, 29.06], [-9.24, 1.29, 29.01], [-6.18, 2.12, 28.7], [-2.45, 2.07, 28.7], [-7.44, 0.34, 27.35], [-1.0, 0.33, 27.34], [-4.42, 1.35, 26.95], [-9.24, 1.55, 26.94], [-2.4, 2.14, 26.83], [-6.31, 1.76, 26.86], [-7.65, 2.97, 26.56], [-0.71, 2.88, 26.59], [-5.36, 4.08, 25.44], [-2.94, 3.8, 26.39], [-1.3, 4.5, 25.77], [-7.3, 4.43, 25.39], [-4.26, 0.34, 25.28], [-9.3, 4.6, 25.12], [-6.75, 0.92, 25.06], [-2.27, 0.92, 25.25]], "relaxed_positions_A": [[-0.1, 0.73, 6.91], [-2.59, 4.64, 6.91], [-1.86, 0.9, 6.74], [-4.35, 4.48, 6.74], [-9.94, 3.57, 8.22], [-2.48, 1.8, 8.22], [-1.89, 3.58, 8.26], [-4.38, 1.79, 8.26], [-0.01, 0.89, 9.84], [-2.49, 4.48, 9.83], [-1.91, 0.91, 9.82], [-4.39, 4.47, 9.82], [-0.01, 3.58, 11.37], [-2.49, 1.79, 11.37], [-1.9, 3.58, 11.37], [-4.39, 1.79, 11.37], [-0.01, 0.9, 12.92], [-2.49, 4.48, 12.92], [-1.91, 0.9, 12.92], [-4.39, 4.48, 12.92], [-0.01, 3.58, 14.47], [-2.49, 1.79, 14.47], [-1.91, 3.58, 14.47], [-4.39, 1.79, 14.47], [-0.01, 0.9, 16.02], [-2.49, 4.48, 16.02], [-1.91, 0.9, 16.02], [-4.39, 4.48, 16.02], [-0.01, 3.58, 17.57], [-2.49, 1.79, 17.57], [-1.91, 3.58, 17.57], [-4.39, 1.79, 17.57], [-0.01, 0.9, 19.12], [-2.5, 4.48, 19.14], [-1.91, 0.9, 19.13], [-4.39, 4.47, 19.15], [-0.03, 3.59, 20.65], [-2.5, 1.79, 20.68], [-1.93, 3.6, 20.72], [-4.39, 1.77, 20.68], [-0.01, 0.93, 22.24], [-2.46, 4.51, 22.32], [-1.9, 0.93, 22.24], [-4.39, 4.43, 22.37], [-9.79, 3.57, 23.66], [-2.45, 1.9, 23.75], [-1.74, 3.68, 23.9], [-4.32, 1.77, 23.76], [-5.07, 0.73, 6.91], [-7.56, 4.64, 6.91], [-6.84, 0.9, 6.74], [-9.32, 4.48, 6.74], [-4.97, 3.57, 8.22], [-7.46, 1.8, 8.22], [-6.87, 3.58, 8.26], [-9.35, 1.79, 8.26], [-4.98, 0.89, 9.84], [-7.47, 4.48, 9.83], [-6.88, 0.91, 9.82], [-9.37, 4.47, 9.82], [-4.98, 3.58, 11.37], [-7.47, 1.79, 11.37], [-6.88, 3.58, 11.37], [-9.36, 1.79, 11.37], [-4.98, 0.9, 12.92], [-7.47, 4.48, 12.92], [-6.88, 0.9, 12.92], [-9.36, 4.48, 12.92], [-4.98, 3.58, 14.47], [-7.47, 1.79, 14.47], [-6.88, 3.58, 14.47], [-9.36, 1.79, 14.47], [-4.98, 0.9, 16.02], [-7.47, 4.48, 16.02], [-6.88, 0.9, 16.02], [-9.36, 4.48, 16.02], [-4.98, 3.58, 17.57], [-7.47, 1.79, 17.57], [-6.88, 3.58, 17.57], [-9.36, 1.79, 17.57], [-4.98, 0.89, 19.13], [-7.46, 4.48, 19.11], [-6.87, 0.89, 19.11], [-9.36, 4.48, 19.11], [-4.95, 3.57, 20.71], [-7.47, 1.8, 20.65], [-6.85, 3.58, 20.65], [-9.37, 1.81, 20.65], [-4.96, 0.88, 22.26], [-7.5, 4.5, 22.13], [-6.85, 0.88, 22.19], [-9.36, 4.53, 22.13], [-5.14, 3.39, 23.8], [-7.57, 1.74, 23.69], [-7.04, 3.55, 23.69], [-9.37, 1.82, 23.72], [-7.3, 2.06, 44.47], [-1.26, 2.06, 44.46], [-4.28, 2.97, 44.28], [-9.26, 2.99, 44.05], [-2.48, 3.45, 43.79], [-6.09, 3.45, 43.8], [-7.89, 4.45, 43.83], [-0.68, 4.45, 43.84], [-5.66, 5.24, 43.32], [-2.9, 5.23, 43.3], [-1.16, 0.69, 43.15], [-7.41, 0.7, 43.15], [-4.28, 1.19, 42.79], [-9.25, 1.45, 42.75], [-6.04, 2.42, 42.32], [-2.53, 2.42, 42.31], [-7.35, 0.48, 41.14], [-1.21, 0.48, 41.13], [-4.29, 1.34, 40.74], [-9.25, 1.52, 40.72], [-2.46, 2.14, 40.4], [-6.1, 2.14, 40.41], [-7.89, 2.95, 40.2], [-0.67, 2.95, 40.2], [-5.64, 3.8, 39.81], [-2.92, 3.79, 39.8], [-1.12, 4.61, 39.6], [-7.42, 4.6, 39.6], [-4.27, 5.21, 39.39], [-9.25, 0.03, 39.3], [-6.17, 0.94, 38.96], [-2.42, 0.93, 38.96], [-7.38, 4.44, 37.69], [-1.18, 4.46, 37.68], [-4.29, 5.34, 37.35], [-9.28, 0.17, 37.26], [-2.49, 0.77, 37.05], [-6.12, 0.77, 37.05], [-7.9, 1.55, 36.75], [-0.68, 1.59, 36.8], [-5.64, 2.44, 36.47], [-2.92, 2.41, 36.42], [-1.12, 3.23, 36.17], [-7.42, 3.22, 36.17], [-4.27, 3.83, 35.96], [-9.25, 4.02, 35.87], [-6.17, 4.93, 35.53], [-2.42, 4.92, 35.53], [-7.38, 3.05, 34.26], [-1.18, 3.07, 34.25], [-4.29, 3.96, 33.92], [-9.28, 4.15, 33.83], [-2.49, 4.76, 33.62], [-6.12, 4.76, 33.62], [-7.9, 0.17, 33.32], [-0.68, 0.2, 33.37], [-5.64, 1.06, 33.04], [-2.92, 1.03, 32.99], [-1.12, 1.84, 32.74], [-7.42, 1.84, 32.74], [-4.27, 2.44, 32.53], [-9.25, 2.64, 32.44], [-6.17, 3.55, 32.1], [-2.42, 3.53, 32.1], [-7.38, 1.67, 30.83], [-1.18, 1.69, 30.82], [-4.29, 2.57, 30.49], [-9.28, 2.77, 30.4], [-2.47, 3.37, 30.2], [-6.11, 3.37, 30.19], [-7.91, 4.17, 29.92], [-0.68, 4.16, 29.88], [-5.66, 5.01, 29.56], [-2.92, 5.0, 29.55], [-1.12, 0.44, 29.26], [-7.47, 0.45, 29.33], [-4.3, 1.05, 29.07], [-9.24, 1.28, 29.03], [-6.18, 2.13, 28.71], [-2.45, 2.08, 28.71], [-7.43, 0.35, 27.38], [-1.0, 0.33, 27.35], [-4.42, 1.34, 26.96], [-9.23, 1.55, 26.96], [-2.4, 2.13, 26.84], [-6.3, 1.77, 26.85], [-7.67, 2.97, 26.58], [-0.7, 2.88, 26.61], [-5.38, 4.06, 25.48], [-2.94, 3.79, 26.39], [-1.29, 4.49, 25.77], [-7.31, 4.42, 25.41], [-4.23, 0.3, 25.31], [-9.3, 4.58, 25.12], [-6.78, 0.91, 25.09], [-2.27, 0.92, 25.27]], "largest_force_eV_per_A": 0.017}, "run_times": ["structure search with the learned potential PET-MAD and D3 (192 atoms): 767 s on 16 vCPUs (AMD EPYC).", "r²SCAN+rVV10 potentials and edges of a bulk crystal in our DFT code, 2 runs (4 to 16 atoms): 4 to 15 s each on 16 vCPUs (AMD EPYC, Intel Xeon).", "HSE06 band edges of a bulk crystal in our DFT code, 2 runs (4 to 16 atoms): 8 to 21 s each on 16 vCPUs (Intel Xeon).", "r²SCAN+rVV10 relaxation of a slab in our DFT code, 3 runs (96 to 192 atoms): 38 to 537 s each on 16 vCPUs (AMD EPYC, Intel Xeon).", "r²SCAN+rVV10 single point of a slab in our DFT code, 3 runs (96 to 192 atoms): 19 to 146 s each on 16 vCPUs (AMD EPYC, Intel Xeon)."]}